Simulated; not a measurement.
{"material": "amorphous As₁₇Sb₁₃Se₅₅.₃Te₁₄.₇", "family": "chalcogenide glasses", "design": {"Ge": 0, "As": 17, "Sb": 13, "Si": 0, "Ga": 0, "chalcogens": {"Se": 79, "Te": 21}}, "nominal_atomic_percent": {"As": 17, "Sb": 13, "Se": 55.3, "Te": 14.7}, "method": "One small cell of this glass. Two learned potentials were used, both NEPs fitted to r²SCAN-D3. The second is the first, fitted further with 1,739 structures of Sb with S, Se or Te. The second quenched this cell from the melt, at the density of its own larger glasses. The first's quench, which is also among the runs, only gave the glass's own record its density. r²SCAN-D3 in the DFT code relaxed the atoms without spin, with the volume held, and HSE06 was run on the result. A gap lies between a cell's highest filled and lowest empty levels at Γ. The gap without tail states leaves about four orbitals per hundred atoms out of each band. The formation energy is from the elements' crystals, with no correction. The quench is many orders of magnitude faster than any real melt's, and the glass has no hydrogen or pores, so a deposited film may be denser or lighter. This composition may crystallise or unmix when it is really melted. The potentials' structures are approximate, which can leave the gaps a little too narrow, and the second's haven't been compared with measurements. No glass with Sb and without Ge was compared with measurements.", "check_against_measurements": "None of these values has been checked against measurements.", "atoms_in_the_cell": {"As": 14, "Sb": 10, "Se": 44, "Te": 12}, "shows_crystalline_order": false, "formation_energy_ev_per_atom": -0.035, "r2scan_gap_ev": null, "r2scan_gap_without_tail_states_ev": 1.285, "hse06_gap_ev": null, "hse06_gap_without_tail_states_ev": 1.718, "relaxation": {"converged": true, "largest_force_left_ev_per_angstrom": 0.036}, "structure_from_the_learned_potential": {"cubic_cell_side_angstrom": 13.504, "positions_angstrom": {"As": [[8.737, 7.435, 7.563], [1.094, 6.802, 6.846], [1.301, 0.712, 10.298], [10.379, 10.213, 12.961], [5.201, 6.385, 13.189], [2.331, 9.974, 7.387], [1.282, 8.91, 10.644], [4.931, 13.035, 2.431], [0.669, 5.527, 12.621], [13.449, 1.361, 4.883], [5.536, 11.588, 8.066], [0.421, 4.44, 7.075], [0.5, 5.774, 1.647], [7.701, 5.261, 4.837]], "Sb": [[11.383, 9.81, 5.315], [7.847, 12.655, 0.097], [7.564, 9.454, 10.347], [11.374, 5.901, 4.336], [10.92, 12.967, 7.231], [0.259, 11.697, 12.949], [0.826, 11.501, 3.662], [2.85, 2.864, 2.904], [5.877, 2.697, 0.137], [7.222, 4.721, 10.691]], "Se": [[6.242, 0.402, 7.671], [7.356, 5.196, 13.38], [5.804, 11.479, 10.418], [1.868, 2.24, 12.096], [1.738, 4.306, 9.107], [8.334, 1.661, 0.365], [11.772, 5.051, 7.905], [8.414, 9.777, 7.75], [7.181, 12.253, 2.585], [4.662, 0.028, 13.227], [8.912, 4.0, 3.092], [6.739, 9.224, 13.201], [11.698, 6.369, 1.795], [11.497, 0.804, 11.501], [9.221, 7.017, 9.878], [2.057, 7.538, 12.582], [12.648, 1.637, 9.628], [12.035, 6.429, 11.892], [9.125, 2.726, 8.796], [3.17, 8.517, 9.131], [5.434, 1.726, 3.2], [13.439, 12.947, 6.465], [5.137, 6.294, 10.785], [5.808, 2.554, 11.037], [9.856, 11.961, 5.079], [10.741, 4.458, 11.605], [2.427, 0.662, 0.259], [0.172, 3.56, 2.448], [12.628, 9.368, 12.799], [4.176, 11.821, 4.705], [3.162, 12.142, 8.081], [2.125, 10.955, 1.4], [5.756, 4.731, 7.792], [0.135, 7.34, 4.733], [9.624, 10.984, 10.815], [3.706, 4.54, 0.174], [6.589, 3.433, 5.953], [2.324, 1.471, 5.041], [9.734, 7.937, 4.579], [12.324, 10.045, 2.921], [0.088, 10.266, 8.241], [13.218, 0.195, 2.799], [2.184, 10.999, 11.395], [10.379, 12.21, 0.768]], "Te": [[11.724, 2.728, 13.164], [6.083, 7.188, 7.155], [4.749, 9.407, 4.242], [9.364, 1.616, 4.015], [8.846, 8.411, 0.736], [3.159, 8.656, 2.049], [5.737, 5.886, 3.073], [8.243, 0.413, 9.243], [2.823, 2.036, 8.637], [10.543, 2.286, 6.448], [3.411, 5.319, 4.354], [12.538, 7.667, 8.318]]}}, "structure_relaxed_by_dft": {"cubic_cell_side_angstrom": 13.504, "positions_angstrom": {"As": [[9.078, 7.486, 8.006], [0.866, 6.878, 6.84], [1.211, 0.744, 10.595], [10.978, 10.772, 13.192], [5.097, 6.848, 13.144], [2.183, 10.417, 7.12], [1.726, 8.706, 10.101], [4.882, 13.103, 2.606], [0.182, 4.767, 12.812], [0.007, 1.127, 4.65], [5.481, 11.596, 7.897], [0.135, 4.517, 7.241], [0.19, 5.603, 1.684], [7.525, 4.992, 5.116]], "Sb": [[11.484, 9.646, 5.036], [7.772, 12.967, 0.004], [8.101, 9.842, 10.463], [11.268, 5.837, 4.365], [11.004, 12.766, 7.176], [0.91, 10.934, 12.672], [0.845, 11.234, 3.428], [2.796, 2.936, 2.876], [5.509, 2.585, 13.171], [7.033, 5.09, 10.65]], "Se": [[6.184, 0.37, 7.427], [7.028, 5.394, 13.326], [6.135, 11.601, 10.25], [1.785, 2.062, 12.568], [1.546, 4.434, 9.202], [7.993, 2.035, 0.174], [11.471, 5.198, 8.016], [8.608, 9.832, 7.821], [7.183, 12.441, 2.496], [4.751, 0.025, 12.639], [8.7, 3.732, 3.408], [7.283, 9.618, 13.007], [11.368, 6.216, 1.774], [11.547, 0.699, 12.1], [9.34, 7.486, 10.44], [1.673, 6.796, 12.665], [12.528, 1.614, 10.159], [11.81, 5.896, 11.819], [9.182, 2.507, 8.398], [3.542, 8.815, 8.182], [5.333, 1.849, 3.294], [13.487, 12.791, 6.304], [5.254, 7.028, 10.725], [5.616, 2.928, 10.628], [9.754, 11.86, 5.127], [10.196, 4.136, 12.152], [2.706, 0.302, 0.313], [13.482, 3.741, 3.237], [13.192, 8.827, 11.956], [4.327, 11.76, 4.63], [3.239, 12.42, 8.07], [2.403, 10.571, 1.41], [5.506, 5.08, 7.899], [13.439, 7.354, 4.681], [10.176, 11.316, 10.971], [3.368, 5.156, 13.35], [5.987, 3.489, 6.089], [2.358, 1.484, 4.97], [9.578, 7.975, 4.613], [12.297, 9.894, 2.558], [0.338, 10.29, 8.737], [13.5, 0.003, 2.506], [3.026, 10.294, 11.36], [10.144, 12.584, 1.023]], "Te": [[11.522, 2.706, 0.245], [6.494, 7.355, 7.35], [5.091, 9.415, 3.912], [9.057, 1.298, 4.211], [9.439, 8.645, 0.257], [2.893, 8.208, 2.652], [5.825, 6.101, 3.306], [8.148, 0.287, 9.093], [2.39, 2.089, 8.7], [10.738, 2.05, 6.359], [3.4, 5.392, 4.341], [12.396, 7.707, 8.384]]}}, "notes_on_the_results": {"why_null": "Values of r2scan_gap_ev and hse06_gap_ev that aren't known to be sound are left out."}, "run_times": ["the first learned potential's quench at 0.5 K/ps in LAMMPS, 4 melts to a run, 4 runs (400 to 401 atoms): 4,796 to 5,018 s each on 4 vCPUs (AMD EPYC).", "the second learned potential's quench at 0.5 K/ps in LAMMPS, 16 melts to a run: 8,351 s on 16 vCPUs (AMD EPYC).", "the second learned potential's quench of small cells in LAMMPS, 6 cells to a run: 106 s on 8 vCPUs (AMD EPYC).", "r²SCAN-D3 relaxation of the atoms in the DFT code, 6 cells to a run: 330 s on 16 vCPUs (AMD EPYC).", "HSE06 single point, 6 cells to a run: 201 s on 16 vCPUs (AMD EPYC).", "r²SCAN-D3 single point, 6 cells to a run: 140 s on 16 vCPUs (Intel Xeon)."]}